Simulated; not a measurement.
{"series": "Ordered monolayers: R = 11-aminoundecyl; bare Ag(111); 5.56 molecules per nm²", "what_changes": "the head", "about": "These values are gathered from the members' own records, and the series may have further members that aren't given here. A pair of members is compared in the methods that have both. The methods disagree on it if two put it in opposite orders, each by more than any stated margin, and it's otherwise too close to tell if one is within that margin. Signs are counted likewise. A percentage is null where the mean size is within the margin. Agreement between methods doesn't show that they're right.", "quantities": [{"quantity": "the energy of the equation, per molecule, in eV", "methods_and_checks": ["Plane-wave PAW DFT in VASP 6.6.1, at 0 K with no vibrations. rev-vdW-DF2 relaxed the structures, and r²SCAN+rVV10, optB88-vdW and BEEF-vdW are single points on those. These calculations missed our marks against measured monolayers, as their changes of work function are off by 69 to 87%, mostly too negative, and their energies are unchecked. A second, harder search of 55 random layers found a packing over 0.1 eV lower for 3 of them, by up to 0.3 eV (16%). It moved their changes of work function, which depend strongly on the packing, by about 0.14 eV (12%) on average, and by up to 1.6 eV."], "members": [{"member": "R–COOH → RCOO* + ½ H₂", "rev-vdW-DF2": -1.27, "r²SCAN+rVV10": -1.55, "optB88-vdW": -1.83, "BEEF-vdW": -0.61}, {"member": "R–SH → RS* + ½ H₂", "rev-vdW-DF2": -1.64, "r²SCAN+rVV10": -1.79, "optB88-vdW": -2.05, "BEEF-vdW": -1.04}], "agreement": {"margin": 0.1, "all methods": {"on_each_member's_sign": {"agree": 2, "disagree": 0}, "on_each_pair's_order": {"agree": 1, "disagree": 0}}, "r²SCAN+rVV10 against rev-vdW-DF2": {"on_each_member's_sign": {"agree": 2, "disagree": 0}, "on_each_pair's_order": {"agree": 1, "disagree": 0}, "mean_difference": -0.215, "mean_absolute_difference_as_percent_of_the_mean_size": 14.8, "mean_absolute_difference_in_changes_between_members_as_percent_of_their_mean_size": 35.1}, "optB88-vdW against rev-vdW-DF2": {"on_each_member's_sign": {"agree": 2, "disagree": 0}, "on_each_pair's_order": {"agree": 1, "disagree": 0}, "mean_difference": -0.485, "mean_absolute_difference_as_percent_of_the_mean_size": 33.3, "mean_absolute_difference_in_changes_between_members_as_percent_of_their_mean_size": 40.5}, "BEEF-vdW against rev-vdW-DF2": {"on_each_member's_sign": {"agree": 2, "disagree": 0}, "on_each_pair's_order": {"agree": 1, "disagree": 0}, "mean_difference": 0.63, "mean_absolute_difference_as_percent_of_the_mean_size": 43.3, "mean_absolute_difference_in_changes_between_members_as_percent_of_their_mean_size": 16.2}}}, {"quantity": "the change of work function, in eV", "methods_and_checks": ["Plane-wave PAW DFT in VASP 6.6.1, at 0 K with no vibrations. rev-vdW-DF2 relaxed the structures, and r²SCAN+rVV10, optB88-vdW and BEEF-vdW are single points on those. These calculations missed our marks against measured monolayers, as their changes of work function are off by 69 to 87%, mostly too negative, and their energies are unchecked. A second, harder search of 55 random layers found a packing over 0.1 eV lower for 3 of them, by up to 0.3 eV (16%). It moved their changes of work function, which depend strongly on the packing, by about 0.14 eV (12%) on average, and by up to 1.6 eV."], "members": [{"member": "R–COOH → RCOO* + ½ H₂", "rev-vdW-DF2": -0.74, "r²SCAN+rVV10": -0.63, "optB88-vdW": -0.68, "BEEF-vdW": -0.46}, {"member": "R–SH → RS* + ½ H₂", "rev-vdW-DF2": -1.28, "r²SCAN+rVV10": -1.2, "optB88-vdW": -1.23, "BEEF-vdW": -1.01}], "agreement": {"margin": 0.3, "all methods": {"on_each_member's_sign": {"agree": 2, "disagree": 0}, "on_each_pair's_order": {"agree": 1, "disagree": 0}}, "r²SCAN+rVV10 against rev-vdW-DF2": {"on_each_member's_sign": {"agree": 2, "disagree": 0}, "on_each_pair's_order": {"agree": 1, "disagree": 0}, "mean_difference": 0.095, "mean_absolute_difference_as_percent_of_the_mean_size": 9.4, "mean_absolute_difference_in_changes_between_members_as_percent_of_their_mean_size": 5.6}, "optB88-vdW against rev-vdW-DF2": {"on_each_member's_sign": {"agree": 2, "disagree": 0}, "on_each_pair's_order": {"agree": 1, "disagree": 0}, "mean_difference": 0.055, "mean_absolute_difference_as_percent_of_the_mean_size": 5.4, "mean_absolute_difference_in_changes_between_members_as_percent_of_their_mean_size": 1.9}, "BEEF-vdW against rev-vdW-DF2": {"on_each_member's_sign": {"agree": 2, "disagree": 0}, "on_each_pair's_order": {"agree": 1, "disagree": 0}, "mean_difference": 0.275, "mean_absolute_difference_as_percent_of_the_mean_size": 27.2, "mean_absolute_difference_in_changes_between_members_as_percent_of_their_mean_size": 1.9}}}]}